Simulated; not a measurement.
{"material": "P4₂/mnm GeO₂(100) on I4₁/a NbO₂(100)", "family": "junctions of semiconductors and insulators", "design": {"substrate": "NbO2", "film": "GeO2", "fit": 1}, "method": "One abrupt interface between two stoichiometric slabs in vacuum, at 0 K, with the film strained to the substrate. Indices are on the axes of each space group's standard setting. Each crystal was relaxed beforehand in r²SCAN+rVV10 in VASP. The learned potential PET-MAD ranked its faces and endings, and with D3 chose the arrangement, and but for magnetic metals and some other magnets set the film's thinning and inner displacements and each slab's far face, which DFT holds as they are. r²SCAN+rVV10 in our DFT code (PAW, 480 eV, dipole correction) relaxed up to 6 Å on each side of the interface, and the same atoms of each slab alone, for up to three pairs of endings. The values are those of the pair with the highest work of separation less the cost of its two cuts, which is the potential's less what the bare slabs gain in DFT. Band edges are those of the unstrained bulk crystals in HSE06, plus any spin–orbit shift from r²SCAN in VASP, lined up by the atoms' potentials in each slab's middle, and followed to the interface along any field there.", "check_against_measurements": {"summary": "The valence offsets were compared with published measurements on 103 pairs, whatever face was measured, and the conduction offsets on 40, many of them derived from measured gaps. They were 0.91 and 0.93 eV off (root mean square). Half of the valence offsets were within 0.38 eV, but 19 missed by over 1 eV, and the worst by 3.9 eV. Sorted afterwards, those with a face that is said to be made neutral by a partly filled plane, or with a warning of a field, did no better than predicting no change, and those with a gap of over 6 eV were about 1.2 eV off. The work and the dipole are unchecked. About a fifth of the library was added after this comparison: most of its magnets, ordered alloys and semimetals, every crystal of over 24 atoms, and those with Pr, Nd or a noble gas.", "properties": {"valence offset": {"bar": "missed, with a mean error in a change of 0.92 eV, against a bar of 0.35 and 1.76 for predicting no change", "least_change_taken_as_resolved": "0.95 eV"}, "conduction offset": {"bar": "missed, with a mean error in a change of 0.70 eV, against a bar of 0.35 and 1.42 for predicting no change", "least_change_taken_as_resolved": "0.95 eV"}}}, "known_limit": "Our DFT code often warns that a k-mesh, which is shifted off Γ, lacks the crystal's symmetry. For 107 bulk crystals with that warning, the HSE06 gaps were within 0.1 eV of VASP's. Its effect on the slabs is untested.", "warnings": ["Only those faces of NbO₂ that have small cells were tried, so it may have one of lower energy.", "Nothing tests how far the two crystals would react in time, or whether this interface could be grown. Other faces, endings or oxygen contents can give very different values."], "caution": "Some of these results are doubtful; see the notes after them.", "substrate": {"formula": "NbO2", "space_group": "I4_1/a", "lattice_lengths_A": [13.685, 13.685, 5.986], "face": "(100)", "cells_in_the_ending": 1, "outer_planes_before_relaxing": "O₄, Nb₈O₈ at 1.5 Å, O₄ at 3.0 Å", "on_the_relaxed_bare_face": "each element's outermost atom lies at a depth of 0.0 Å for O and 1.1 Å for Nb", "hse06_gap_eV": 1.52, "r2scan_rvv10_gap_without_spin_orbit_coupling_eV": 0.72, "spin_orbit_coupling_included": true, "bare_ionisation_energy_eV": 4.9, "bare_electron_affinity_eV": 3.38}, "film": {"formula": "GeO2", "space_group": "P4_2/mnm", "lattice_lengths_A": [4.4, 4.4, 2.875], "face": "(100)", "cells_in_the_ending": 1, "outer_planes_before_relaxing": "O, Ge at 0.9 Å, O at 1.7 Å, O at 2.2 Å", "on_the_relaxed_bare_face": "each element's outermost atom lies at a depth of 0.0 Å for O and 0.9 Å for Ge", "note": "The lattice lengths are the unstrained crystal's, and the bare levels the strained film's.", "hse06_gap_eV": 3.75, "r2scan_rvv10_gap_without_spin_orbit_coupling_eV": 2.51, "spin_orbit_coupling_included": true, "bare_ionisation_energy_eV": 9.17, "bare_electron_affinity_eV": 5.42}, "fit": "6 cells of GeO₂(100) on 1 of NbO₂(100), with [001] along [001], in 81.9 Å² and 336 atoms; the film is strained by +4.1% and +3.7% in the plane and −3.8% along its normal", "values": {"valence_offset_eV": -2.87, "conduction_offset_eV": -0.64, "work_of_separation_J_per_m2": 1.46, "shortest_distance_across_A": 1.88, "interface_dipole_eV": 1.4, "alignment": "staggered (type II), with the lower conduction edge in GeO₂ and the higher valence edge in NbO₂"}, "standard_errors": {"work_of_separation_J_per_m2": 0.01, "valence_offset_eV": 0.08, "conduction_offset_eV": 0.08, "interface_dipole_eV": 0.08, "shortest_distance_across_A": 0.01}, "definitions": {"valence_offset_eV": "The film's valence edge less the substrate's.", "conduction_offset_eV": "The film's conduction edge less the substrate's.", "work_of_separation_J_per_m2": "The energy to part the interface into two relaxed slabs, with the film still strained.", "shortest_distance_across_A": "The shortest distance between an atom of the substrate and one of the film.", "interface_dipole_eV": "How far joining raises the film's levels against the substrate's, from where a common vacuum level puts them.", "standard_errors": "Rough allowances for tied endings, a field in a slab, charge in r²SCAN's bands or a semimetal's gap on the k-mesh. They aren't statistical, and leave out the method's own error."}, "search": ["the learned potential PET-MAD, with D3's dispersion, relaxed 32 placings of 2 pairs of endings, and has a work of separation of 1.25 J/m² for this one", "NbO₂ ends, before relaxing and in one cell of its face, in O₄, Nb₈O₈ at 1.5 Å, O₄ at 3.0 Å", "GeO₂ ends, before relaxing and in one cell of its face, in O, Ge at 0.9 Å, O at 1.7 Å, O at 2.2 Å"], "other_endings": ["in the same DFT with NbO₂ ending in another arrangement of the same planes, which ranks 0.00 J/m² behind: valence offset −2.77 eV, conduction offset −0.54 eV, dipole +1.51 eV and work of separation 1.48 J/m², with a bare ionisation energy of 4.89 eV for NbO₂ and O–Nb nearest across (its joined cell's furthest atom, of O, moved 2.96 Å; less sure, for a field in a slab, next to no gap in the joined cell, states deep in a bare slab's gap, a rearranged joined cell and the start of a reaction or of mixing)", "another pair of endings ties with the first, in this ranking or in the potential's alone, so its values could have come first"], "bonding": "shortest distance across 1.88 Å (O–Nb, the film's atom first); contacts within 1.17 times their covalent radii and 0.7 Å of both atoms' shortest: O–Nb 6.1 per nm² at 1.88–2.19 Å, Ge–O 2.4 per nm² at 2.00–2.17 Å", "structure": {"cell_A": [[5.986, 0.0, 0.0], [0.0, 13.685, 0.0], [0.0, 0.0, 57.6]], "symbols": "O O O O Nb Nb O O Nb Nb O O Nb Nb O O O O Nb Nb O O O O O O O O Nb Nb O O O O Nb Nb O O Nb Nb O O Nb Nb O O O O O O O O Nb Nb O O Nb Nb O O Nb Nb O O O O Nb Nb O O O O O O O O Nb Nb O O O O Nb Nb O O Nb Nb O O Nb Nb O O O O O O O O Nb Nb Nb Nb O O O O Nb Nb O O O O Nb Nb O O O O O O O O Nb Nb O O O O Nb Nb O O Nb Nb O O Nb Nb O O O O O O O O Nb Nb O O Nb Nb O O Nb Nb O O O O Nb Nb O O O O O O O O Nb Nb O O O O Nb Nb O O Nb Nb O O Nb Nb O O O O O Ge O O Ge O O Ge O O Ge O O Ge O O Ge O O Ge O O Ge O O Ge O O Ge O O Ge O O Ge O O Ge O O Ge O O Ge O O Ge O O Ge O O Ge O O Ge O O Ge O O Ge O O Ge O O Ge O O Ge O O Ge O O Ge O O Ge O O Ge O O Ge O O Ge O O Ge O O Ge O O Ge O O Ge O O Ge O O Ge O O Ge O O Ge O O Ge O O Ge O O Ge O O Ge O O Ge O O Ge O O Ge O O Ge O O Ge O O Ge O", "substrate_atoms": 192, "positions_from_the_learned_potential_A": [[5.25, 8.52, 6.63], [5.23, 1.68, 6.63], [2.24, 8.53, 6.66], [2.25, 1.69, 6.66], [5.43, 11.94, 8.14], [5.05, 5.1, 8.15], [3.69, 13.24, 7.8], [0.79, 6.4, 7.8], [0.74, 8.35, 7.84], [3.75, 1.51, 7.84], [0.77, 3.79, 7.84], [3.71, 10.64, 7.84], [3.75, 8.68, 7.79], [0.73, 1.84, 7.79], [3.69, 3.66, 7.75], [0.8, 10.5, 7.75], [0.8, 13.36, 7.7], [3.69, 6.52, 7.7], [2.39, 5.1, 8.32], [2.1, 11.94, 8.32], [2.24, 8.53, 9.26], [2.24, 1.68, 9.26], [5.23, 8.52, 9.25], [5.24, 1.67, 9.25], [4.97, 12.09, 9.93], [5.51, 5.25, 9.94], [2.31, 12.0, 10.14], [2.18, 5.16, 10.14], [2.05, 1.79, 11.3], [2.44, 8.63, 11.3], [3.7, 7.06, 11.33], [0.79, 0.22, 11.32], [0.73, 3.3, 11.35], [3.75, 10.14, 11.35], [0.54, 11.92, 11.35], [3.94, 5.08, 11.35], [3.75, 3.12, 11.28], [0.73, 9.96, 11.28], [3.86, 12.21, 11.54], [0.64, 5.37, 11.55], [0.78, 7.3, 11.36], [3.7, 0.45, 11.35], [5.1, 8.6, 11.52], [5.37, 1.76, 11.52], [2.25, 11.97, 12.78], [2.24, 5.13, 12.78], [5.19, 11.98, 12.94], [5.29, 5.13, 12.94], [2.3, 1.71, 13.29], [2.19, 8.55, 13.29], [5.23, 1.71, 13.45], [5.25, 8.56, 13.45], [2.42, 5.13, 14.69], [2.07, 11.97, 14.69], [0.73, 6.49, 14.82], [3.76, 13.33, 14.82], [3.59, 1.56, 14.82], [0.9, 8.4, 14.82], [3.75, 10.6, 14.82], [0.74, 3.75, 14.82], [0.93, 1.84, 14.82], [3.56, 8.68, 14.82], [0.7, 10.44, 14.83], [3.79, 3.6, 14.83], [3.81, 6.67, 14.83], [0.68, 13.52, 14.83], [5.39, 11.97, 14.97], [5.08, 5.13, 14.97], [5.22, 1.72, 16.18], [5.25, 8.56, 16.18], [2.31, 1.71, 16.37], [2.18, 8.55, 16.37], [2.18, 5.14, 16.7], [2.31, 11.98, 16.7], [5.25, 5.13, 16.89], [5.22, 11.97, 16.89], [5.08, 8.56, 18.1], [5.39, 1.72, 18.1], [0.68, 0.17, 18.24], [3.81, 7.01, 18.24], [3.79, 10.09, 18.24], [0.7, 3.25, 18.24], [3.56, 5.0, 18.25], [0.93, 11.84, 18.25], [0.74, 9.93, 18.25], [3.75, 3.09, 18.25], [0.9, 5.28, 18.25], [3.59, 12.12, 18.25], [3.76, 0.36, 18.25], [0.73, 7.2, 18.25], [2.07, 1.71, 18.38], [2.42, 8.55, 18.38], [5.25, 5.13, 19.62], [5.23, 11.97, 19.62], [2.19, 5.13, 19.78], [2.3, 11.98, 19.78], [5.29, 8.55, 20.13], [5.19, 1.71, 20.13], [2.24, 8.56, 20.29], [2.25, 1.71, 20.29], [5.42, 11.97, 21.54], [5.06, 5.13, 21.54], [0.59, 8.4, 21.66], [3.89, 1.56, 21.66], [3.73, 13.33, 21.66], [0.76, 6.49, 21.66], [0.76, 3.75, 21.66], [3.73, 10.6, 21.66], [3.92, 8.68, 21.67], [0.57, 1.84, 21.67], [3.69, 3.6, 21.67], [0.8, 10.44, 21.67], [0.81, 13.52, 21.67], [3.68, 6.67, 21.67], [2.4, 5.13, 21.82], [2.09, 11.97, 21.82], [2.23, 8.56, 23.02], [2.26, 1.72, 23.02], [5.3, 8.55, 23.21], [5.17, 1.71, 23.21], [5.17, 11.98, 23.55], [5.3, 5.14, 23.55], [2.26, 11.97, 23.73], [2.23, 5.13, 23.73], [2.09, 1.72, 24.94], [2.4, 8.56, 24.94], [3.68, 7.01, 25.08], [0.81, 0.17, 25.08], [0.8, 3.25, 25.09], [3.69, 10.09, 25.09], [0.57, 11.84, 25.09], [3.92, 5.0, 25.09], [3.73, 3.09, 25.09], [0.76, 9.93, 25.09], [3.89, 12.12, 25.09], [0.59, 5.28, 25.09], [0.76, 7.2, 25.09], [3.73, 0.36, 25.09], [5.06, 8.55, 25.22], [5.42, 1.71, 25.22], [2.25, 11.97, 26.47], [2.24, 5.13, 26.47], [5.19, 11.98, 26.62], [5.29, 5.13, 26.62], [2.3, 1.71, 26.97], [2.19, 8.55, 26.97], [5.23, 1.71, 27.13], [5.25, 8.56, 27.13], [2.37, 5.11, 28.4], [2.08, 11.96, 28.38], [0.72, 6.47, 28.53], [3.74, 13.29, 28.64], [3.61, 1.55, 28.46], [0.89, 8.39, 28.5], [3.73, 10.63, 28.61], [0.72, 3.75, 28.52], [0.95, 1.83, 28.49], [3.56, 8.68, 28.5], [0.71, 10.43, 28.55], [3.77, 3.57, 28.52], [3.75, 6.67, 28.53], [0.7, 13.51, 28.56], [5.42, 11.95, 28.61], [5.03, 5.12, 28.58], [5.28, 1.71, 29.86], [5.21, 8.56, 29.87], [2.35, 1.73, 30.0], [2.18, 8.57, 30.03], [2.24, 5.09, 30.49], [2.07, 11.97, 30.67], [5.25, 5.1, 30.53], [5.27, 11.96, 30.71], [5.03, 8.55, 31.8], [5.44, 1.74, 31.73], [0.72, 0.2, 31.99], [3.7, 7.01, 31.69], [3.71, 10.11, 31.94], [0.79, 3.26, 31.8], [3.67, 4.99, 31.93], [0.64, 11.78, 32.35], [0.72, 9.9, 31.94], [3.84, 3.08, 31.87], [0.71, 5.31, 31.93], [3.62, 12.2, 31.71], [3.78, 0.42, 31.8], [0.73, 7.18, 31.71], [2.06, 1.71, 31.92], [2.4, 8.54, 31.97], [5.21, 5.17, 33.13], [4.99, 12.31, 33.3], [2.22, 5.12, 33.15], [2.27, 12.3, 33.27], [4.87, 13.49, 50.97], [0.38, 0.28, 50.01], [4.88, 1.36, 49.2], [0.39, 12.66, 48.73], [4.88, 11.78, 47.88], [0.39, 1.82, 47.01], [4.88, 13.23, 46.64], [0.39, 0.38, 45.77], [4.88, 1.21, 44.89], [0.39, 12.61, 44.52], [4.88, 11.78, 43.65], [0.39, 1.83, 42.78], [4.88, 13.23, 42.41], [0.39, 0.38, 41.54], [4.88, 1.21, 40.66], [0.39, 12.61, 40.29], [4.88, 11.78, 39.42], [0.36, 1.84, 38.47], [4.85, 13.2, 38.11], [0.34, 0.29, 37.25], [4.78, 1.23, 36.39], [0.36, 12.7, 35.88], [5.01, 11.59, 35.09], [5.84, 2.08, 34.05], [4.87, 4.36, 50.97], [0.38, 4.84, 50.01], [4.88, 5.92, 49.2], [0.39, 3.54, 48.73], [4.88, 2.65, 47.88], [0.39, 6.38, 47.01], [4.88, 4.1, 46.64], [0.39, 4.94, 45.77], [4.88, 5.77, 44.89], [0.39, 3.49, 44.52], [4.88, 2.66, 43.65], [0.39, 6.39, 42.78], [4.88, 4.11, 42.41], [0.39, 4.94, 41.54], [4.88, 5.77, 40.66], [0.39, 3.49, 40.29], [4.88, 2.66, 39.42], [0.39, 6.4, 38.45], [4.85, 4.11, 38.0], [0.38, 4.98, 37.26], [4.9, 5.82, 36.17], [0.33, 3.62, 35.88], [4.78, 2.67, 35.32], [5.12, 8.03, 33.74], [4.87, 8.92, 50.97], [0.38, 9.4, 50.01], [4.88, 10.49, 49.2], [0.39, 8.1, 48.73], [4.88, 7.22, 47.88], [0.39, 10.94, 47.01], [4.88, 8.67, 46.64], [0.39, 9.5, 45.77], [4.88, 10.33, 44.89], [0.39, 8.05, 44.52], [4.88, 7.22, 43.65], [0.39, 10.95, 42.78], [4.88, 8.67, 42.41], [0.39, 9.5, 41.54], [4.88, 10.33, 40.66], [0.39, 8.05, 40.29], [4.88, 7.22, 39.42], [0.42, 10.97, 38.57], [4.91, 8.65, 38.19], [0.45, 9.56, 37.44], [5.02, 10.33, 36.53], [0.45, 8.1, 36.1], [4.95, 7.43, 35.31], [0.61, 10.85, 34.32], [1.88, 13.49, 50.97], [3.37, 0.28, 50.01], [1.89, 1.36, 49.2], [3.38, 12.66, 48.73], [1.89, 11.78, 47.88], [3.39, 1.82, 47.01], [1.89, 13.23, 46.64], [3.39, 0.38, 45.77], [1.89, 1.21, 44.89], [3.39, 12.61, 44.52], [1.89, 11.78, 43.65], [3.38, 1.83, 42.78], [1.89, 13.23, 42.41], [3.39, 0.38, 41.54], [1.89, 1.21, 40.66], [3.39, 12.61, 40.29], [1.89, 11.78, 39.42], [3.35, 1.84, 38.47], [1.86, 13.19, 38.1], [3.33, 0.32, 37.26], [1.76, 1.22, 36.36], [3.39, 12.72, 35.87], [2.13, 11.55, 35.1], [2.6, 1.92, 33.84], [1.88, 4.36, 50.97], [3.37, 4.84, 50.01], [1.89, 5.92, 49.2], [3.38, 3.54, 48.73], [1.89, 2.65, 47.88], [3.39, 6.38, 47.01], [1.89, 4.1, 46.64], [3.39, 4.94, 45.77], [1.89, 5.77, 44.89], [3.39, 3.49, 44.52], [1.89, 2.66, 43.65], [3.38, 6.39, 42.78], [1.89, 4.11, 42.41], [3.39, 4.94, 41.54], [1.89, 5.77, 40.66], [3.39, 3.49, 40.29], [1.89, 2.66, 39.42], [3.39, 6.39, 38.45], [1.87, 4.12, 38.02], [3.36, 4.96, 37.23], [1.91, 5.82, 36.18], [3.28, 3.56, 35.75], [1.6, 2.5, 35.11], [2.1, 7.96, 33.82], [1.88, 8.92, 50.97], [3.37, 9.4, 50.01], [1.89, 10.49, 49.2], [3.38, 8.1, 48.73], [1.89, 7.22, 47.88], [3.39, 10.94, 47.01], [1.89, 8.67, 46.64], [3.39, 9.5, 45.77], [1.89, 10.33, 44.89], [3.39, 8.05, 44.52], [1.89, 7.22, 43.65], [3.38, 10.95, 42.78], [1.89, 8.67, 42.41], [3.39, 9.5, 41.54], [1.89, 10.33, 40.66], [3.39, 8.05, 40.29], [1.89, 7.22, 39.42], [3.4, 10.98, 38.54], [1.93, 8.63, 38.16], [3.46, 9.59, 37.37], [1.93, 10.31, 36.52], [3.48, 8.11, 36.11], [1.96, 7.45, 35.42], [3.58, 10.6, 34.62]], "relaxed_positions_A": [[5.25, 8.52, 6.63], [5.23, 1.68, 6.63], [2.24, 8.53, 6.66], [2.25, 1.69, 6.66], [5.43, 11.94, 8.14], [5.05, 5.1, 8.15], [3.69, 13.24, 7.8], [0.79, 6.4, 7.8], [0.74, 8.35, 7.84], [3.75, 1.51, 7.84], [0.77, 3.79, 7.84], [3.71, 10.64, 7.84], [3.75, 8.68, 7.79], [0.73, 1.84, 7.79], [3.69, 3.66, 7.75], [0.8, 10.5, 7.75], [0.8, 13.36, 7.7], [3.69, 6.52, 7.7], [2.39, 5.1, 8.32], [2.1, 11.94, 8.32], [2.24, 8.53, 9.26], [2.24, 1.68, 9.26], [5.23, 8.52, 9.25], [5.24, 1.67, 9.25], [4.97, 12.09, 9.93], [5.51, 5.25, 9.94], [2.31, 12.0, 10.14], [2.18, 5.16, 10.14], [2.05, 1.79, 11.3], [2.44, 8.63, 11.3], [3.7, 7.06, 11.33], [0.79, 0.22, 11.32], [0.73, 3.3, 11.35], [3.75, 10.14, 11.35], [0.54, 11.92, 11.35], [3.94, 5.08, 11.35], [3.75, 3.12, 11.28], [0.73, 9.96, 11.28], [3.86, 12.21, 11.54], [0.64, 5.37, 11.55], [0.78, 7.3, 11.36], [3.7, 0.45, 11.35], [5.1, 8.6, 11.52], [5.37, 1.76, 11.52], [2.25, 11.97, 12.78], [2.24, 5.13, 12.78], [5.19, 11.98, 12.94], [5.29, 5.13, 12.94], [2.3, 1.71, 13.29], [2.19, 8.55, 13.29], [5.23, 1.71, 13.45], [5.25, 8.56, 13.45], [2.42, 5.13, 14.69], [2.07, 11.97, 14.69], [0.73, 6.49, 14.82], [3.76, 13.33, 14.82], [3.59, 1.56, 14.82], [0.9, 8.4, 14.82], [3.75, 10.6, 14.82], [0.74, 3.75, 14.82], [0.93, 1.84, 14.82], [3.56, 8.68, 14.82], [0.7, 10.44, 14.83], [3.79, 3.6, 14.83], [3.81, 6.67, 14.83], [0.68, 13.52, 14.83], [5.39, 11.97, 14.97], [5.08, 5.13, 14.97], [5.22, 1.72, 16.18], [5.25, 8.56, 16.18], [2.31, 1.71, 16.37], [2.18, 8.55, 16.37], [2.18, 5.14, 16.7], [2.31, 11.98, 16.7], [5.25, 5.13, 16.89], [5.22, 11.97, 16.89], [5.08, 8.56, 18.1], [5.39, 1.72, 18.1], [0.68, 0.17, 18.24], [3.81, 7.01, 18.24], [3.79, 10.09, 18.24], [0.7, 3.25, 18.24], [3.56, 5.0, 18.25], [0.93, 11.84, 18.25], [0.74, 9.93, 18.25], [3.75, 3.09, 18.25], [0.9, 5.28, 18.25], [3.59, 12.12, 18.25], [3.76, 0.36, 18.25], [0.73, 7.2, 18.25], [2.07, 1.71, 18.38], [2.42, 8.55, 18.38], [5.25, 5.13, 19.62], [5.23, 11.97, 19.62], [2.19, 5.13, 19.78], [2.3, 11.98, 19.78], [5.29, 8.55, 20.13], [5.19, 1.71, 20.13], [2.24, 8.56, 20.29], [2.25, 1.71, 20.29], [5.42, 11.97, 21.54], [5.06, 5.13, 21.54], [0.59, 8.4, 21.66], [3.89, 1.56, 21.66], [3.73, 13.33, 21.66], [0.76, 6.49, 21.66], [0.76, 3.75, 21.66], [3.73, 10.6, 21.66], [3.92, 8.68, 21.67], [0.57, 1.84, 21.67], [3.69, 3.6, 21.67], [0.8, 10.44, 21.67], [0.81, 13.52, 21.67], [3.68, 6.67, 21.67], [2.4, 5.13, 21.82], [2.09, 11.97, 21.82], [2.23, 8.56, 23.02], [2.26, 1.72, 23.02], [5.3, 8.55, 23.21], [5.17, 1.71, 23.21], [5.17, 11.98, 23.55], [5.3, 5.14, 23.55], [2.26, 11.97, 23.73], [2.23, 5.13, 23.73], [2.09, 1.72, 24.94], [2.4, 8.56, 24.94], [3.68, 7.01, 25.08], [0.81, 0.17, 25.08], [0.8, 3.25, 25.09], [3.69, 10.09, 25.09], [0.57, 11.84, 25.09], [3.92, 5.0, 25.09], [3.73, 3.09, 25.09], [0.76, 9.93, 25.09], [3.89, 12.12, 25.09], [0.59, 5.28, 25.09], [0.76, 7.2, 25.09], [3.73, 0.36, 25.09], [5.06, 8.55, 25.22], [5.42, 1.71, 25.22], [2.25, 11.97, 26.47], [2.24, 5.13, 26.47], [5.19, 11.98, 26.62], [5.29, 5.13, 26.62], [2.3, 1.71, 26.97], [2.19, 8.55, 26.97], [5.23, 1.71, 27.13], [5.25, 8.56, 27.13], [2.37, 5.12, 28.39], [2.11, 11.99, 28.39], [0.72, 6.47, 28.52], [3.77, 13.31, 28.61], [3.59, 1.58, 28.5], [0.9, 8.4, 28.53], [3.74, 10.63, 28.59], [0.72, 3.77, 28.52], [0.91, 1.84, 28.48], [3.58, 8.68, 28.51], [0.76, 10.45, 28.54], [3.76, 3.59, 28.52], [3.76, 6.67, 28.5], [0.7, 13.52, 28.53], [5.43, 11.96, 28.61], [5.04, 5.13, 28.58], [5.23, 1.73, 29.85], [5.25, 8.61, 29.82], [2.27, 1.72, 30.0], [2.23, 8.48, 30.05], [2.28, 5.14, 30.49], [2.1, 12.01, 30.62], [5.26, 5.13, 30.54], [5.32, 11.96, 30.69], [5.03, 8.62, 31.82], [5.37, 1.73, 31.78], [0.7, 0.2, 31.94], [3.76, 7.03, 31.81], [3.62, 10.13, 31.92], [0.72, 3.24, 31.79], [3.88, 4.98, 32.02], [0.7, 11.8, 32.38], [0.79, 9.95, 31.85], [3.68, 3.1, 31.82], [0.91, 5.3, 31.85], [3.65, 12.19, 31.68], [3.71, 0.41, 31.81], [0.64, 7.17, 31.81], [2.03, 1.71, 31.96], [2.37, 8.54, 32.07], [5.35, 5.03, 33.13], [5.03, 12.23, 33.29], [2.3, 5.12, 33.14], [2.33, 12.28, 33.24], [5.19, 13.34, 51.08], [0.7, 0.13, 50.12], [5.21, 1.22, 49.32], [0.71, 12.51, 48.84], [5.2, 11.63, 47.99], [0.72, 1.67, 47.13], [5.2, 13.08, 46.75], [0.72, 0.23, 45.88], [5.2, 1.06, 45.01], [0.72, 12.47, 44.64], [5.2, 11.63, 43.76], [0.72, 1.68, 42.89], [5.2, 13.08, 42.52], [0.72, 0.23, 41.65], [5.2, 1.06, 40.77], [0.72, 12.47, 40.4], [5.2, 11.63, 39.53], [0.73, 1.65, 38.62], [5.21, 13.03, 38.22], [0.73, 0.15, 37.38], [5.22, 1.09, 36.51], [0.75, 12.62, 35.97], [5.09, 11.43, 35.13], [5.2, 1.88, 33.78], [5.19, 4.22, 51.08], [0.7, 4.7, 50.12], [5.21, 5.78, 49.32], [0.71, 3.39, 48.84], [5.2, 2.51, 47.99], [0.72, 6.24, 47.13], [5.2, 3.96, 46.75], [0.72, 4.79, 45.88], [5.2, 5.62, 45.01], [0.72, 3.34, 44.64], [5.2, 2.51, 43.76], [0.72, 6.24, 42.89], [5.2, 3.96, 42.52], [0.72, 4.79, 41.65], [5.2, 5.62, 40.77], [0.72, 3.34, 40.4], [5.2, 2.51, 39.53], [0.72, 6.24, 38.64], [5.21, 3.85, 38.21], [0.67, 4.88, 37.39], [5.21, 5.51, 36.51], [0.73, 3.38, 35.81], [5.22, 2.45, 35.36], [5.24, 8.7, 33.68], [5.19, 8.78, 51.08], [0.7, 9.26, 50.12], [5.21, 10.34, 49.32], [0.71, 7.95, 48.84], [5.2, 7.07, 47.99], [0.72, 10.8, 47.13], [5.2, 8.52, 46.75], [0.72, 9.35, 45.88], [5.2, 10.18, 45.01], [0.72, 7.9, 44.64], [5.2, 7.07, 43.76], [0.72, 10.8, 42.89], [5.2, 8.52, 42.52], [0.72, 9.35, 41.65], [5.2, 10.18, 40.77], [0.72, 7.9, 40.4], [5.2, 7.07, 39.53], [0.7, 10.8, 38.7], [5.2, 8.52, 38.3], [0.69, 9.4, 37.47], [5.22, 10.25, 36.6], [0.67, 8.05, 36.13], [5.19, 7.34, 34.86], [0.71, 10.85, 34.36], [2.2, 13.34, 51.08], [3.7, 0.13, 50.12], [2.21, 1.22, 49.32], [3.71, 12.51, 48.84], [2.21, 11.63, 47.99], [3.71, 1.67, 47.13], [2.21, 13.08, 46.75], [3.71, 0.23, 45.88], [2.21, 1.06, 45.01], [3.71, 12.47, 44.64], [2.21, 11.63, 43.76], [3.71, 1.68, 42.89], [2.21, 13.08, 42.52], [3.71, 0.23, 41.65], [2.21, 1.06, 40.77], [3.71, 12.47, 40.4], [2.21, 11.63, 39.53], [3.71, 1.65, 38.62], [2.23, 13.03, 38.23], [3.72, 0.17, 37.39], [2.23, 1.08, 36.53], [3.72, 12.62, 35.95], [2.21, 11.52, 35.26], [2.22, 1.87, 33.88], [2.2, 4.22, 51.08], [3.7, 4.7, 50.12], [2.21, 5.78, 49.32], [3.71, 3.39, 48.84], [2.21, 2.51, 47.99], [3.71, 6.24, 47.13], [2.21, 3.96, 46.75], [3.71, 4.79, 45.88], [2.21, 5.62, 45.01], [3.71, 3.34, 44.64], [2.21, 2.51, 43.76], [3.71, 6.24, 42.89], [2.21, 3.96, 42.52], [3.71, 4.79, 41.65], [2.21, 5.62, 40.77], [3.71, 3.34, 40.4], [2.21, 2.51, 39.53], [3.7, 6.23, 38.65], [2.22, 3.94, 38.06], [3.76, 4.88, 37.39], [2.21, 5.71, 36.33], [3.73, 3.39, 35.8], [2.23, 2.48, 35.45], [2.22, 7.86, 33.9], [2.2, 8.78, 51.08], [3.7, 9.26, 50.12], [2.21, 10.34, 49.32], [3.71, 7.95, 48.84], [2.21, 7.07, 47.99], [3.71, 10.8, 47.13], [2.21, 8.52, 46.75], [3.71, 9.35, 45.88], [2.21, 10.18, 45.01], [3.71, 7.9, 44.64], [2.21, 7.07, 43.76], [3.71, 10.8, 42.89], [2.21, 8.52, 42.52], [3.71, 9.35, 41.65], [2.21, 10.18, 40.77], [3.71, 7.9, 40.4], [2.21, 7.07, 39.53], [3.7, 10.81, 38.67], [2.21, 8.48, 38.26], [3.71, 9.41, 37.43], [2.15, 10.26, 36.65], [3.73, 8.05, 36.14], [2.2, 7.37, 35.56], [3.6, 10.57, 34.64]], "largest_force_eV_per_A": 0.105}, "notes_on_the_results": {"warnings": ["Alone, the slab of NbO₂ has states deep in its gap, as a face that isn't fully reconstructed does. Its bare levels, the dipole and the work may therefore be far from a real surface's, and so may the line-up where the crystals hardly bond.", "The slab of GeO₂ carries a field, by which its levels are put 0.41 eV lower at the interface than in its middle. The values are less sure for that.", "The joined cell has next to no gap in r²SCAN, so the offsets depend on how the states there are filled.", "The joined cell has rearranged, moving an atom of O in GeO₂ by 3.0 Å, and another search could end elsewhere.", "The crystals have begun to react or mix, and the values include that. These atoms have lost at least half of their shortest bonds to their own crystal, and are bonded to the other: 4 O of GeO₂ (from Ge to Nb)."]}, "run_times": ["structure search with the learned potential PET-MAD and D3 (336 atoms): 1,706 s on 16 vCPUs (AMD EPYC).", "r²SCAN+rVV10 potentials and edges of a bulk crystal in our DFT code, 2 runs (6 to 48 atoms): 4 to 22 s each on 16 vCPUs (AMD EPYC).", "HSE06 band edges of a bulk crystal in our DFT code (48 atoms): 22 s on 60 vCPUs (AMD EPYC).", "HSE06 band edges of a bulk crystal in our DFT code (6 atoms): 5 s on 16 vCPUs (AMD EPYC).", "r²SCAN+rVV10 relaxation of a slab in our DFT code, 4 runs (336 atoms): 1,391 to 3,554 s each on 60 vCPUs (Intel Xeon).", "r²SCAN+rVV10 single point of a slab in our DFT code, 2 runs (336 atoms): 223 to 289 s each on 60 vCPUs (AMD EPYC, Intel Xeon).", "r²SCAN+rVV10 relaxation of a slab in our DFT code, 3 runs (144 to 192 atoms): 504 to 1,697 s each on 16 vCPUs (AMD EPYC, Intel Xeon).", "r²SCAN+rVV10 single point of a slab in our DFT code, 3 runs (144 to 192 atoms): 81 to 167 s each on 16 vCPUs (AMD EPYC)."]}